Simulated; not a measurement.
{"formula": "Lu5Y3O12", "space_group": "I2_12_12_1", "property": "lattice thermal conductivity", "of": {"temperature_K": 600}, "method": {"name": "the phonons' Boltzmann equation with three-phonon, four-phonon and isotope scattering, and wave-like tunnelling between branches, on forces from r²SCAN", "program": "The DFT code, phono3py 4.13 and FourPhonon 1.3, with our own scripts for the force constants", "known_error": "In our test of r²SCAN near 300 K on 44 crystals that are bonded in three dimensions, it lay typically 13% above single crystals' measured values and 50% above polycrystals', and one in ten was off by a factor of 2."}, "notes": ["Lu and Y are ordered here on sites with like surroundings, over which a real sample may mix them at random. The conductivity is the ordered model's. Scattering by disorder is left out, so the disordered alloy's may be several times lower, above all where it mixes unlike masses.", "The conductivity is a mean over directions, for the perfect lattice as it is at 0 K, whether or not that survives to this temperature.", "The force constants were fitted to the forces in 70 randomly displaced supercells, with Born charges found by perturbation theory with r²SCAN.", "The strongest bonds set the cubic forces' share, which says little of a loosely held atom.", "The carriers' medians are weighted by the heat that each mode carries, and that of the free path needn't be the product of the other two. These medians follow whichever modes still carry the heat, so more scattering can raise them.", "Branches are counted from the lowest at each wavevector.", "The phonons' mesh has 250 wavevectors, and a listed mode's share of the heat is that of all its equivalent wavevectors together. The modes nearest Γ also stand for the longer waves that the mesh misses, so their shares, and those of the lowest frequencies, depend on the mesh.", "Tunnelling between branches is in the conductivity, and is left out of the shares of the heat and of the medians.", "An element's sites are numbered in the order in which the structure lists them.", "Wavevectors q are in the reciprocal axes of the conventional cell.", "The remaining notes are on the crystal's structure and ground state.", "The gap in r²SCAN is typically 20 to 30% too narrow, by our tests."], "values": {"conductivity_W_per_m_K": 5.3, "conductivity_by_axis_W_per_m_K": {"a": 5.4, "b": 5.2, "c": 5.2}, "isotopically_pure_conductivity_W_per_m_K": 5.3, "conductivity_in_100_nm_grains_W_per_m_K": 3.3, "conductivity_by_axis_within_one_100_nm_grain_W_per_m_K": {"a": 3.4, "b": 3.3, "c": 3.2}, "frequency_below_which_heat_is_carried_in_100_nm_grains_cm-1": {"50%": 61, "90%": 117}, "percent_of_heat_by_the_lowest_three_branches_in_100_nm_grains": 69, "lattice_thermal_diffusivity_mm2_per_s": 1.9, "isochoric_heat_capacity_MJ_per_m3_K": 2.74, "heat_carriers": {"median_free_path_nm": 63, "median_speed_km_per_s": 2.8, "median_lifetime_ps": 19, "percent_of_heat_capacity_that_carries_half_the_heat": 0.38}, "frequency_below_which_heat_is_carried_cm-1": {"50%": 50, "90%": 94}, "percent_of_heat_by_frequency_cm-1": {"0 to 40": 36, "40 to 60": 28, "60 to 80": 19, "80 to 100": 8, "100 to 120": 4, "120 to 140": 2, "over 140": 4}, "percent_of_heat_by_branch": {"1": 29, "2": 23, "3": 28, "4": 2, "5": 3, "6": 1, "7 to 120": 12}, "modes_that_carry_the_most_heat": [{"branch": 3, "at": "q = (0, 0, 1/5)", "equivalent_wavevectors": 2, "frequency_cm-1": 35, "speed_km_per_s": 5.5, "lifetime_ps": 50, "percent_of_heat": 3.5}, {"branch": 3, "at": "q = (0, 1/5, 0)", "equivalent_wavevectors": 2, "frequency_cm-1": 35, "speed_km_per_s": 5.4, "lifetime_ps": 49, "percent_of_heat": 3.4}, {"branch": 3, "at": "q = (1/5, 0, 0)", "equivalent_wavevectors": 2, "frequency_cm-1": 35, "speed_km_per_s": 5.5, "lifetime_ps": 48, "percent_of_heat": 3.4}, {"branch": 3, "at": "q = (1/5, 1/5, 1/5)", "equivalent_wavevectors": 8, "frequency_cm-1": 63, "speed_km_per_s": 5.4, "lifetime_ps": 12, "percent_of_heat": 2.5}, {"branch": 1, "at": "q = (1/5, 1/5, 0)", "equivalent_wavevectors": 4, "frequency_cm-1": 25, "speed_km_per_s": 2.7, "lifetime_ps": 85, "percent_of_heat": 2.5}, {"branch": 1, "at": "q = (1/5, 0, 1/5)", "equivalent_wavevectors": 4, "frequency_cm-1": 25, "speed_km_per_s": 2.7, "lifetime_ps": 84, "percent_of_heat": 2.5}, {"branch": 3, "at": "q = (1/5, 0, 1/5)", "equivalent_wavevectors": 4, "frequency_cm-1": 51, "speed_km_per_s": 5.4, "lifetime_ps": 20, "percent_of_heat": 2.4}, {"branch": 1, "at": "q = (0, 1/5, 1/5)", "equivalent_wavevectors": 4, "frequency_cm-1": 24, "speed_km_per_s": 2.7, "lifetime_ps": 83, "percent_of_heat": 2.4}], "heat_capacity_weighted_anharmonic_linewidth_percent_of_frequency": 3.1, "cubic_forces_at_classical_thermal_displacements_percent_of_harmonic": 20, "four_phonon_percent_of_heat_carrying_phonons_scattering": 5, "tunnelling_percent_of_conductivity": 14}, "structure": {"cell": {"a": 10.451, "b": 10.452, "c": 10.448}, "sites": [["Lu", "4a", 0.2169, 0, 0.25], ["Lu", "4a", 0.7183, 0, 0.25], ["Lu", "4b", 0.25, 0.7181, 0], ["Lu", "4c", 0, 0.25, 0.2828], ["Lu", "4c", 0, 0.25, 0.7809], ["Y", "4b", 0.25, 0.2187, 0], ["Y", "8d", -0.0003, 0.4983, 0.501], ["O", "8d", 0.0966, 0.141, 0.1317], ["O", "8d", 0.1002, 0.3556, 0.6301], ["O", "8d", 0.1302, 0.0993, 0.8552], ["O", "8d", 0.1306, 0.4003, 0.357], ["O", "8d", 0.1412, 0.3717, 0.8986], ["O", "8d", 0.1436, 0.1307, 0.4006]], "relaxed_in": "r²SCAN", "starting_structure": "a guess, made by putting other elements into another crystal's structure, and relaxing or resizing it with learned potentials"}, "ground_state": {"method": "r²SCAN", "program": "dft", "energy_above_hull_meV_per_atom": 2, "magnetic_order": "none"}, "notes_on_the_results": {"notes": ["The conductivity would be 4% higher without four-phonon scattering, and unchanged in the relaxation-time approximation.", "Our own correction for the longest sound waves, which phono3py's mesh samples poorly, gives 14% of the conductivity.", "The grains' walls are taken to scatter every phonon. The conductivity in grains includes 0.76 W/(m K) of tunnelling, which was calculated again with the walls' scattering added to the modes' widths. The values by axis within one grain include tunnelling.", "Tunnelling isn't calculated again for the mean values without four-phonon scattering and with one isotope of each element, but is held at 0.76 W/(m K).", "By the fitted force constants, the lowest optical mode at Γ is 97 cm⁻¹, with 48% of its kinetic energy on Y (47% on Y2) and 46% on Lu (14% on Lu1 and 11% on Lu2); and the lowest mode of the waves that double the cell, at q = (0, 1/2, 1/2), is 57 cm⁻¹, with 77% of its kinetic energy on Lu (25% on Lu3 and 15% on Lu4), 13% on Y (13% on Y2) and 10% on O. A mode can be low because its atoms are heavy, so these shares needn't show which atom is held most loosely.", "A separate calculation of its harmonic spectrum, by frozen waves, found no imaginary mode at its own wavevectors."]}, "run_times": {"this_property": ["Drawing of randomly displaced supercells: 5 s on 4 vCPUs (AMD EPYC).", "r²SCAN single point, 74 runs: from 11 s (120 atoms, 2 k-points) to 1.9 min (200 atoms, 4 k-points) on 16 vCPUs (AMD EPYC), summing to 54 min.", "r²SCAN DFPT permittivity and Born charges with their ground state (40 atoms, 3×3×3 k-mesh, further k-points of its own for the field's response): 65 s on 16 vCPUs (AMD EPYC).", "phono3py and FourPhonon, phonon Boltzmann transport with three-phonon scattering and randomly sampled four-phonon processes, after a fit of force constants to given forces (40 atoms, 250 three-phonon q-points): 15 min on 16 vCPUs (AMD EPYC).", "Together these used 19 vCPU-hours."]}}